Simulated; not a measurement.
{"reaction": "RhF6 + HN(CH3)2 → Rh(N(CH3)2)F5 + HF", "what": "Protolysis in the gas: the N(CH3)2 of HN(CH3)2 takes the place of F on Rh, and that leaves with its H.", "about": "One reaction of two uncharged molecules in the gas. The first is a precursor for atomic layer or chemical vapour deposition, a fragment of one or the product of its earlier exchanges, and the other a co-reactant, etchant, by-product or radical that it may meet. Such reactions run where doses overlap, and are only analogues of those on a surface. The reaction was listed by rule, so the same pair may react faster in another way, and its molecules may never have been made. Each is taken as a monomer, though some, such as BH3 and many of Al's, dimerise. Formulas show which atoms are joined, and no multiple bonds.", "method": {"program": "PySCF 2.15.1, in Gaussian basis sets with density fitting. Elements beyond Kr have scalar-relativistic core potentials, and lighter ones no relativity.", "search": "The learned potential OrbMol-v2 searched each molecule's shapes, conformers and spins. It sought the path from random guesses with the bonds half made, and by drawing the free molecules together, and followed each saddle down on both sides. Isomers of one complex are taken to interconvert freely.", "structures": "The lowest few forms of each molecule and the lowest path's saddles were relaxed in ωB97X-D3(BJ), in def2-TZVP with def2-SVP on C and H. So were that path's intermediates, and the reactants' complex and the deepest one where the potential binds them by over 34 kJ/mol, in one whole spin. That functional also gave the harmonic vibrations (by finite differences), the dipoles, the Mayer bond orders and the Hirshfeld charges, whose free atoms are spherical, spin-restricted Hartree–Fock ones.", "energies": "Single points on those structures in def2-TZVPD, with no counterpoise correction. ωB97M-V is the main method, and each molecule has the spin that is lowest in it. Open shells are unrestricted, and so is a singlet saddle, pair's complex or molecule with a partly filled d shell, where ωB97X-D3(BJ) finds that lower. Those states were tested for stability only in that functional, from which the others start. The d⁰ molecules of Cr, Ru and Os were tested too, unless a doubt says otherwise, but are taken as open shells only where all four functionals prefer that by 8 kJ/mol or more, since exact exchange favours it. Other singlet molecules are restricted and untested. r²SCAN has no exact exchange, and usually puts barriers too low. Spin–orbit coupling is left out, but for the levels of free O, OH and halogen atoms, which are from separate first-order PBE0 runs in our DFT code.", "thermal_terms": "Ideal gases at 1 bar, of rigid rotors with unscaled harmonic vibrations, each in one conformer. The entropy of modes under about 100 cm⁻¹ is damped by Grimme's formula. All the methods share these terms.", "rates": "Transition-state theory from the free reactants over each saddle, with Eckart's tunnelling. That is in series with their meeting, as hard spheres 5 Å across, and with the products' parting, by detailed balance with such a meeting (or for a single product, with its falling apart at kT/h). They're forward rates, in the limit of high pressure, with any complex in a steady state. An error of 10 kJ/mol changes one eightfold at 300 °C. The shared entropies' error can be tenfold too, and isn't in the spread."}, "known_errors": ["Against measurements on small molecules, ωB97M-V missed three of our five marks. Its reaction enthalpies are off by 7 kJ/mol on average (8%) in 27 cases with no transition metal, which passed, and by 20 (24%) in 14 with one, which missed. Its 16 rates of abstraction are off threefold on average, which passed. Its 12 other rates are off twentyfold, and their changes between like cases by 106%, which missed. The worst are its only two of transition metals: Ti(NMe2)4 with NH3 is ten million times too slow, for no known reason, and Fe(CO)4 with H2, which changes spin, 20,000 times too fast. Its 20 activation energies are off by 7 kJ/mol (42%), which missed. In that order CCSD(T), which lacks that Ti case, is off by 6%, 16%, elevenfold, eightfold and 21%. Four more cases have no calculated rate. Nearly all the rates are of silanes and germanes, and none is of Mo, W, Ru, Rh or Ir, nor of an exchange between centres, a silylation, an addition to an oxo or a transfer of O.", "In 47 random cases with a rate, most of them small, a separate search from other random starts gave one over ten times higher in 1 (2%), by 300,000 times, and over ten times lower in 2.", "DFT refines only the potential's lowest saddle for a stage, unless that fails. "], "molecules": {"RhF6": {"spin": "quartet", "reacting_bonds": ["Rh–F 1.81 Å, order 0.90"], "charges_e": ["Rh +1.05"], "dipole_D": 0.0, "symmetry_number": 24}, "HN(CH3)2": {"spin": "singlet", "reacting_bonds": ["H–N 1.01 Å, order 0.98"], "dipole_D": 1.07, "symmetry_number": 1}, "Rh(N(CH3)2)F5": {"spin": "doublet", "other_spins_over_it_kJ_mol": {"quartet": {"ωB97M-V": 20.3, "PW6B95-D3(BJ)": 23.3, "PBE0-D3(BJ)": 21.8, "r²SCAN-D4": 23.0}}, "reacting_bonds": ["Rh–N 1.96 Å, order 0.70"], "charges_e": ["Rh +0.86"], "dipole_D": 8.99, "symmetry_number": 2}, "HF": {"spin": "singlet", "reacting_bonds": ["H–F 0.93 Å, order 0.97"], "dipole_D": 1.9, "symmetry_number": 1}}, "reaction_enthalpy_at_298_K_kJ_mol": {"ωB97M-V": -298.9, "PW6B95-D3(BJ)": -284.0, "PBE0-D3(BJ)": -270.1, "r²SCAN-D4": -216.0, "range": "82.9 kJ/mol, 31% of their mean size", "signs": "agree"}, "of_which_zero_point_kJ_mol": -13.7, "reaction_entropy_at_298_K_J_mol_K": -9.3, "ωB97M-V_reaction_free_energy_at_1_bar_kJ_mol": {"100 °C": -295.1, "200 °C": -294.0, "300 °C": -293.2, "400 °C": -292.5}, "paths": [{"whole_spin": "doublet", "tries": 176, "path": "The lowest found. A lower one may exist.", "stages": [{"saddle_between": "the reactants' complex and the products' complex, by descents in DFT", "imaginary_mode_cm-1": "217i", "enthalpy_over_the_free_reactants_at_298_K_kJ_mol": {"ωB97M-V": -136.2, "PW6B95-D3(BJ)": -119.2, "PBE0-D3(BJ)": -103.6, "r²SCAN-D4": -58.2, "range": "78.0 kJ/mol, 75% of their mean size", "signs": "agree"}, "of_which_zero_point_kJ_mol": -9.4, "entropy_at_298_K_J_mol_K": -127.1, "parting": ["Rh–F 2.56 Å, order 0.21", "H–N 1.56 Å, order 0.12"], "forming": ["Rh–N 2.64 Å, order 0.25", "H–F 0.97 Å, order 0.85"], "charge_on_the_first_reactants_atoms_e": -0.41, "spin_on_them": 1.89, "structure_Å": "Rh 0.00 0.00 0.00; F -0.20 1.73 0.51; F -1.24 0.19 -1.37; F -0.40 -2.52 0.20; F -1.30 -0.41 1.18; F 1.29 0.67 -1.13; F 1.32 -0.30 1.27; C 2.52 -1.83 -1.47; H 3.03 -1.07 -2.08; H 2.78 -1.71 -0.41; H 2.85 -2.83 -1.81; N 1.09 -1.76 -1.64; H 0.19 -2.46 -0.57; C 0.62 -1.57 -2.98; H 1.23 -2.15 -3.70; H 0.74 -0.50 -3.23; H -0.44 -1.83 -3.06"}]}, {"whole_spin": "quartet", "tries": 176, "path": "The lowest found. A lower one may exist.", "stages": [{"saddle_between": "the reactants' complex and the products' complex, by descents on the potential, whose saddle is like this one", "imaginary_mode_cm-1": "197i", "enthalpy_over_the_free_reactants_at_298_K_kJ_mol": {"ωB97M-V": -139.5, "PW6B95-D3(BJ)": -120.8, "PBE0-D3(BJ)": -106.9, "r²SCAN-D4": -56.0, "range": "83.5 kJ/mol, 79% of their mean size", "signs": "agree"}, "of_which_zero_point_kJ_mol": -8.5, "entropy_at_298_K_J_mol_K": -125.7, "parting": ["Rh–F 2.74 Å, order 0.16", "H–N 1.58 Å, order 0.12"], "forming": ["Rh–N 2.76 Å, order 0.19", "H–F 0.97 Å, order 0.87"], "charge_on_the_first_reactants_atoms_e": -0.36, "spin_on_them": 2.06, "structure_Å": "Rh 0.00 0.00 0.00; F 1.02 1.33 -0.70; F -0.98 -1.50 0.26; F -0.33 0.77 1.59; F -1.53 0.86 -0.66; F 1.34 -1.72 -1.66; F 1.49 -0.77 0.77; C -0.30 0.81 -3.44; H -0.68 0.71 -4.47; H -0.85 1.64 -2.96; H 0.77 1.04 -3.43; N -0.55 -0.39 -2.68; H 0.65 -1.29 -2.20; C -1.84 -0.99 -2.88; H -1.88 -1.41 -3.90; H -2.64 -0.23 -2.80; H -2.01 -1.79 -2.15"}], "lowest_complexes_found": [{"what": "the products' complex", "enthalpy_over_the_free_reactants_at_298_K_kJ_mol": {"ωB97M-V": -317.8, "PW6B95-D3(BJ)": -297.7, "PBE0-D3(BJ)": -285.5, "r²SCAN-D4": -233.7, "range": "84.1 kJ/mol, 30% of their mean size", "signs": "agree"}, "entropy_at_298_K_J_mol_K": -120.0, "parting": ["Rh–F 3.58 Å, order 0.00", "H–N 2.74 Å, order 0.00"], "forming": ["Rh–N 2.02 Å, order 0.61", "H–F 0.95 Å, order 0.89"], "charge_on_the_first_reactants_atoms_e": -0.5, "spin_on_them": 2.04}, {"what": "the reactants' complex", "enthalpy_over_the_free_reactants_at_298_K_kJ_mol": {"ωB97M-V": -283.8, "PW6B95-D3(BJ)": -262.3, "PBE0-D3(BJ)": -249.7, "r²SCAN-D4": -198.7, "range": "85.1 kJ/mol, 34% of their mean size", "signs": "agree"}, "entropy_at_298_K_J_mol_K": -119.9, "parting": ["Rh–F 1.94 Å, order 0.57", "H–N 1.06 Å, order 0.83"], "forming": ["Rh–N 3.50 Å, order 0.00", "H–F 1.52 Å, order 0.18"], "charge_on_the_first_reactants_atoms_e": -0.68, "spin_on_them": 2.01}]}], "rates": {"whole_spin": "quartet", "°C": [100, 200, 300, 400], "log10_rate_constant_cm3_per_molecule_and_s": {"ωB97M-V": [-9.4, -9.4, -9.3, -9.3], "PW6B95-D3(BJ)": [-9.4, -9.4, -9.3, -9.3], "PBE0-D3(BJ)": [-9.4, -9.4, -9.3, -9.3], "r²SCAN-D4": [-9.4, -9.4, -9.4, -9.4], "range": [0.0, 0.0, 0.1, 0.1]}, "ωB97M-V_log10_chance_per_collision": [0.0, 0.0, 0.0, 0.0], "ωB97M-V_limited_at_300_°C_by": "the reactants' meeting, so this is only a ceiling, and the need to line up can make the real rate far lower", "ωB97M-V_tunnelling_factor_at_the_highest_saddle": [1.0, 1.0, 1.0, 1.0]}, "doubts": ["Some of these results are doubtful; see the notes after them."], "notes_on_the_results": {"doubts": ["Rh(N(CH3)2)F5 mixes spins (⟨S²⟩ is 1.52 in ωB97M-V, for 0.75), so one determinant describes it poorly, and nothing was projected out.", "The doublet saddle mixes spins (⟨S²⟩ is 1.72 in ωB97M-V, for 0.75), so one determinant describes it poorly, and nothing was projected out.", "The rate is the quartet path's, which the products in their lowest spins can reach only by a change of spin. That crossing wasn't calculated, and can make it far slower, unless they can first form in that spin at little cost.", "Its highest saddle lies below the free reactants in electronic energy, where transition-state theory overstates the rate. No barrier was sought on the way into the complex before it."]}, "run_times": ["search over shapes, conformers and spins, with the learned potential OrbMol-v2, 4 runs (2 to 15 atoms): 12 to 112 s each on 4 vCPUs (AMD EPYC, Intel Xeon).", "ωB97X-D3(BJ) relaxations and vibrations, and single points in four functionals, in PySCF (7 atoms): 8,030 s on 16 vCPUs (AMD EPYC).", "ωB97X-D3(BJ) relaxations and vibrations, and single points in four functionals, in PySCF, 2 runs (2 to 10 atoms): 10 to 95 s each on 4 vCPUs (AMD EPYC).", "ωB97X-D3(BJ) relaxations and vibrations, and single points in four functionals, in PySCF (15 atoms): 5,490 s on 8 vCPUs (AMD EPYC).", "search for a reaction's path, with the learned potential OrbMol-v2, 4 runs (17 atoms): 461 to 795 s each on 16 vCPUs (AMD EPYC, Intel Xeon).", "ωB97X-D3(BJ) saddle search and vibrations, and single points in four functionals, in PySCF, 2 runs (17 atoms): 2,364 to 10,839 s each on 16 vCPUs (AMD EPYC, Intel Xeon).", "ωB97X-D3(BJ) relaxation of a complex, its vibrations, and single points in four functionals, in PySCF, 2 runs (17 atoms): 2,638 to 3,679 s each on 16 vCPUs (AMD EPYC)."]}